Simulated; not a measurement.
{"material": "P6₃/mmc La(0001) on I4/mmm Bi₂O₂Se(101)", "family": "metals on semiconductors and insulators", "design": {"substrate": "Bi2O2Se", "film": "La", "fit": 1}, "method": "One abrupt interface between two stoichiometric slabs in vacuum, at 0 K, with the film strained to the substrate. Indices are on the axes of each space group's standard setting. Each crystal was relaxed beforehand in r²SCAN+rVV10 in VASP. The learned potential PET-MAD ranked its faces and endings, and with D3 chose the arrangement, and but for magnetic metals and some other magnets set the film's thinning and inner displacements and each slab's far face, which DFT holds as they are. r²SCAN+rVV10 in our DFT code (PAW, 480 eV, dipole correction) relaxed up to 6 Å on each side of the interface, and the same atoms of each slab alone, for up to three pairs of endings. The values are those of the pair with the highest work of separation less the cost of its two cuts, which is the potential's less what the bare slabs gain in DFT. Band edges are those of the unstrained bulk crystals in HSE06, plus any spin–orbit shift, lined up by the atoms' potentials in each slab's middle, and followed to the interface along any field there. The spin–orbit shifts of Bi₂O₂Se are HSE06's own, on that build. They're how far the whole zone's edges move, against the mean potential, when the coupling is turned on.", "check_against_measurements": {"summary": "The barriers were compared with published measurements on 249 pairs, whatever face was measured and with a pair's two barriers related by its measured gap, and were 0.45 eV off for electrons and 0.53 for holes (root mean square), with the largest misses on wide gaps. Their differences between two substrates under one metal beat predicting none, though for electrons only narrowly without the gaps of over 5 eV, but those between two metals on one substrate didn't: they were 0.44 eV off against 0.38, though 70% of those measured at 0.2 eV or more had the right sign. The works were compared with those of 62 pairs, mostly from liquid drops on ceramics or glass and then raised by 28% (the median by which the solid metals' calculated surface energies exceed their liquids' measured surface tensions), and were 0.76 J/m² too high on average, most of all on nitrides, SiC and diamond, and their differences were worse than predicting none (1.04 against 0.54 J/m²). The dipole is unchecked. Where two metals' barriers were calculated to differ by 0.65 eV or more, the measured difference was typically a third of that, so a ranking of metals is the calculation's, and may not hold in real contacts. The 25 electron barriers that were calculated at 0.6 eV or less, with 1.5 eV or more for holes, were 0.5 eV too low on average. About a fifth of the library was added after this comparison: most of its magnets, ordered alloys and semimetals, every crystal of over 24 atoms, and those with Pr, Nd or a noble gas. Eleven electron barriers with those metals, seven of them Cr's, were then 0.77 eV off, or 0.43 without Cr on BN, which was 2.2 eV too low. Three more were stopped unfinished.", "properties": {"electron barrier": {"bar": "missed, with an error in a change of substrate of 0.63 eV, against a bar of 0.40 and 1.31 for predicting no change", "least_change_taken_as_resolved": "0.65 eV"}, "hole barrier": {"bar": "missed, with an error in a change of substrate of 0.80 eV, against a bar of 0.40 and 1.71 for predicting no change", "least_change_taken_as_resolved": "0.8 eV"}}, "failed": {"a barrier's change between two metals on one substrate": "an error of 0.44 eV, against a bar of 0.40 and 0.38 for predicting no change", "work of separation": "an error in a change of 1.04 J/m², against a bar of 0.45 and 0.54 for predicting no change"}}, "known_limit": "Against measurements of liquid metals on crystals with a gap, this method's works of separation did worse than predicting no change. They are those of ideal, clean faces, and can be many times the measured ones, above all on diamond, SiC and nitrides. Our DFT code often warns that a k-mesh, which is shifted off Γ, lacks the crystal's symmetry. For 107 bulk crystals with that warning, the HSE06 gaps were within 0.1 eV of VASP's. Its effect on the slabs is untested.", "warnings": ["Nothing tests how far the two crystals would react in time, or whether this interface could be grown. Other faces, endings or oxygen contents can give very different values."], "caution": "Some of these results are doubtful; see the notes after them.", "substrate": {"formula": "Bi2O2Se", "space_group": "I4/mmm", "lattice_lengths_A": [3.884, 3.884, 12.224], "face": "(101)", "cells_in_the_ending": 1, "outer_planes_before_relaxing": "Bi, O at 0.4 Å, Se at 1.3 Å, O at 2.2 Å", "on_the_relaxed_bare_face": "each element's outermost atom lies at a depth of 0.0 Å for Bi, 0.2 Å for O and 1.1 Å for Se", "hse06_gap_eV": 0.86, "r2scan_rvv10_gap_without_spin_orbit_coupling_eV": 0.85, "spin_orbit_coupling_included": true, "bare_ionisation_energy_eV": 4.83, "bare_electron_affinity_eV": 3.98}, "film": {"formula": "La", "space_group": "P6_3/mmc", "lattice_lengths_A": [3.75, 3.75, 11.956], "face": "(0001)", "cells_in_the_ending": 1, "outer_planes_before_relaxing": "La, La at 3.0 Å", "note": "The lattice lengths are the unstrained crystal's, and the bare levels the strained film's.", "bare_work_function_eV": 3.35}, "fit": "4 cells of La(0001) on 2 of Bi₂O₂Se(101), with [11-20] along [010], in 49.8 Å² and 76 atoms; the film is strained by +3.6% and −1.3% in the plane", "values": {"electron_barrier_eV": null, "hole_barrier_eV": null, "work_of_separation_J_per_m2": null, "shortest_distance_across_A": 2.35, "interface_dipole_eV": null}, "standard_errors": {"electron_barrier_eV": null, "hole_barrier_eV": null, "interface_dipole_eV": null}, "definitions": {"electron_barrier_eV": "The substrate's conduction edge less the Fermi level.", "hole_barrier_eV": "The Fermi level less the substrate's valence edge.", "work_of_separation_J_per_m2": "The energy to part the interface into two relaxed slabs, with the film still strained.", "shortest_distance_across_A": "The shortest distance between an atom of the substrate and one of the film.", "interface_dipole_eV": "How far joining raises the film's levels against the substrate's, from where a common vacuum level puts them.", "standard_errors": "Rough allowances for tied endings, a field in a slab, charge in r²SCAN's bands or a semimetal's gap on the k-mesh. They aren't statistical, and leave out the method's own error."}, "search": ["Bi₂O₂Se ends, before relaxing and in one cell of its face, in Bi, O at 0.4 Å, Se at 1.3 Å, O at 2.2 Å", "La ends, before relaxing and in one cell of its face, in La, La at 3.0 Å"], "other_endings": [], "bonding": "shortest distance across 2.35 Å (La–O, the film's atom first); contacts within 1.17 times their covalent radii and 0.7 Å of both atoms' shortest: La–O 4.0 per nm² at 2.35 Å, La–Se 8.0 per nm² at 3.01–3.02 Å, La–Bi 4.0 per nm² at 3.68 Å", "structure": {"cell_A": [[3.884, 0.0, 0.0], [0.0, 12.826, 0.0], [0.0, 0.0, 44.8]], "symbols": "Bi O Se O Bi Bi O Se O Bi Bi O Se O Bi Bi O Se O Bi Bi O Se O Bi Bi O Se O Bi Bi O Se O Bi Bi O Se O Bi Bi O Se O Bi Bi O Se O Bi Bi O Se O Bi Bi O Se O Bi La La La La La La La La La La La La La La La La", "substrate_atoms": 60, "positions_from_the_learned_potential_A": [[3.87, 1.36, 6.53], [1.94, 2.59, 6.7], [0.01, 5.84, 7.63], [3.88, 2.23, 8.51], [1.94, 3.43, 8.71], [3.88, 0.46, 10.1], [1.94, 1.75, 10.39], [3.88, 4.71, 11.31], [3.88, 1.2, 12.23], [1.94, 2.41, 12.61], [1.94, 5.83, 13.7], [1.94, 0.62, 14.08], [3.88, 3.53, 15.01], [3.88, 0.03, 15.93], [1.94, 1.23, 16.32], [1.94, 4.65, 17.4], [3.88, 5.85, 17.78], [3.88, 2.35, 18.71], [1.94, 5.27, 19.64], [1.94, 0.05, 20.02], [1.94, 3.48, 21.1], [3.88, 4.68, 21.49], [3.88, 1.19, 22.46], [1.95, 4.22, 23.35], [0.0, 5.45, 23.58], [1.95, 2.7, 25.03], [0.01, 3.69, 25.03], [0.08, 1.25, 27.73], [1.96, 4.04, 26.88], [3.85, 5.41, 27.1], [1.93, 7.77, 6.53], [3.88, 9.01, 6.7], [1.95, 12.25, 7.63], [1.94, 8.64, 8.51], [3.88, 9.84, 8.71], [1.94, 6.87, 10.1], [0.0, 8.17, 10.39], [1.94, 11.12, 11.31], [1.94, 7.62, 12.23], [3.88, 8.82, 12.61], [3.88, 12.24, 13.7], [3.88, 7.03, 14.08], [1.94, 9.94, 15.01], [1.94, 6.44, 15.93], [3.88, 7.64, 16.32], [3.88, 11.06, 17.4], [1.94, 12.27, 17.78], [1.94, 8.77, 18.71], [3.88, 11.68, 19.64], [3.88, 6.47, 20.02], [3.88, 9.89, 21.1], [1.94, 11.09, 21.49], [1.94, 7.6, 22.46], [3.88, 10.63, 23.35], [1.94, 11.86, 23.58], [0.0, 9.11, 25.02], [1.94, 10.09, 25.02], [1.87, 7.67, 27.73], [3.88, 10.45, 26.87], [1.97, 11.82, 27.1], [0.96, 11.13, 38.27], [0.96, 0.38, 35.53], [2.91, 1.22, 32.63], [2.1, 3.1, 29.01], [2.9, 7.92, 38.27], [2.9, 10.0, 35.53], [1.23, 10.7, 32.53], [0.53, 12.62, 30.31], [0.96, 4.72, 38.27], [0.96, 6.8, 35.53], [2.88, 7.62, 32.64], [3.74, 9.52, 29.0], [2.9, 1.51, 38.27], [2.9, 3.59, 35.53], [0.67, 4.26, 32.54], [1.39, 6.19, 30.3]], "relaxed_positions_A": [[3.87, 1.36, 6.53], [1.94, 2.59, 6.7], [0.01, 5.84, 7.63], [3.88, 2.23, 8.51], [1.94, 3.43, 8.71], [3.88, 0.46, 10.1], [1.94, 1.75, 10.39], [3.88, 4.71, 11.31], [3.88, 1.2, 12.23], [1.94, 2.41, 12.61], [1.94, 5.83, 13.7], [1.94, 0.62, 14.08], [3.88, 3.53, 15.01], [3.88, 0.03, 15.93], [1.94, 1.23, 16.32], [1.94, 4.65, 17.4], [3.88, 5.85, 17.78], [3.88, 2.35, 18.71], [1.94, 5.27, 19.64], [1.94, 0.05, 20.02], [1.94, 3.48, 21.1], [3.88, 4.68, 21.49], [3.88, 1.18, 22.4], [1.95, 4.21, 23.35], [0.01, 5.41, 23.59], [1.95, 2.66, 25.04], [0.01, 3.64, 25.0], [0.03, 1.2, 27.49], [1.96, 3.95, 26.87], [3.93, 5.34, 27.1], [1.93, 7.77, 6.53], [3.88, 9.01, 6.7], [1.95, 12.25, 7.63], [1.94, 8.64, 8.51], [3.88, 9.84, 8.71], [1.94, 6.87, 10.1], [0.0, 8.17, 10.39], [1.94, 11.12, 11.31], [1.94, 7.62, 12.23], [3.88, 8.82, 12.61], [3.88, 12.24, 13.7], [3.88, 7.03, 14.08], [1.94, 9.94, 15.01], [1.94, 6.44, 15.93], [3.88, 7.64, 16.32], [3.88, 11.06, 17.4], [1.94, 12.27, 17.78], [1.94, 8.77, 18.71], [3.88, 11.68, 19.64], [3.88, 6.47, 20.02], [3.88, 9.89, 21.1], [1.94, 11.09, 21.49], [1.94, 7.6, 22.4], [3.88, 10.63, 23.35], [1.94, 11.83, 23.59], [-0.01, 9.07, 25.04], [1.93, 10.06, 25.0], [1.92, 7.61, 27.49], [3.87, 10.36, 26.87], [1.9, 11.76, 27.1], [0.96, 12.97, 38.33], [0.96, 2.23, 35.58], [2.82, 1.76, 32.51], [2.02, 2.99, 29.02], [2.9, 9.77, 38.33], [2.91, 11.85, 35.58], [1.18, 11.14, 32.61], [0.12, 12.68, 30.18], [0.96, 6.56, 38.33], [0.96, 8.64, 35.58], [3.01, 8.17, 32.51], [3.8, 9.4, 29.02], [2.9, 3.35, 38.33], [2.91, 5.44, 35.58], [0.77, 4.72, 32.61], [1.83, 6.27, 30.18]], "largest_force_eV_per_A": 0.047}, "notes_on_the_results": {"warnings": ["The Fermi level has reached r²SCAN's own conduction band, whose carriers hold it back, so the barriers are less sure. The edges are read just behind the relaxed atoms.", "The joined cell has rearranged, moving an atom of Se in Bi₂O₂Se by 1.8 Å and an atom of La in La by 1.4 Å, and another search could end elsewhere.", "Alone, the slab of La has rearranged, moving an atom of La by 1.9 Å. Its bare levels are that slab's, and the work is measured against it.", "In the joined cell, through much of the slab of La, some distances between neighbours have changed by about 0.4 Å beyond any strain, so it may no longer have the structure that is named.", "The comparison with measurements had no search of the whole zone, and took every spin–orbit shift from r²SCAN, so it doesn't test how the edges of Bi₂O₂Se are found here."], "why_null": "Values of work_of_separation_J_per_m2, electron_barrier_eV, hole_barrier_eV and interface_dipole_eV that aren't known to be sound are left out."}, "run_times": ["structure search with the learned potential PET-MAD and D3 (76 atoms): 248 s on 16 vCPUs (AMD EPYC).", "r²SCAN+rVV10 potentials and edges of a bulk crystal in our DFT code (5 atoms): 5 s on 16 vCPUs (AMD EPYC).", "HSE06 band edges of a bulk crystal in our DFT code (5 atoms): 6 s on 16 vCPUs (AMD EPYC).", "r²SCAN+rVV10 relaxation of a slab in our DFT code, 4 runs (16 to 76 atoms): 186 to 3,780 s each on 16 vCPUs (AMD EPYC, Intel Xeon).", "r²SCAN+rVV10 single point of a slab in our DFT code, 2 runs (16 to 76 atoms): 43 to 593 s each on 16 vCPUs (AMD EPYC).", "r²SCAN+rVV10 relaxation of a slab in our DFT code (60 atoms): 77 s on 16 vCPUs (Intel Xeon).", "r²SCAN+rVV10 single point of a slab in our DFT code (60 atoms): 101 s on 16 vCPUs (AMD EPYC).", "HSE06 band edges of Bi₂O₂Se, at listed points and over the zone, in our DFT code (5 atoms): 14 s on 16 vCPUs (AMD EPYC).", "HSE06 band edges of Bi₂O₂Se over the zone, without and with spin–orbit coupling, each started from r²SCAN, in our DFT code (5 atoms): 34 s on 16 vCPUs (Intel Xeon)."]}